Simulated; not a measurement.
{"formula": "HgAlCl4", "space_group": "P-1", "property": "orbital make-up of the electronic states", "method": {"name": "r²SCAN+rVV10, with Löwdin's projections of the states", "program": "our DFT code", "known_error": "In our tests on 61 crystals, our DFT code and VASP agreed within 0.05 eV on a centre and 1 point on a share nine times in ten, but another choice of orbitals often changes a share by 10 to 60% of itself, and typically moves a centre by 0.1 eV, or by 0.3 for an early metal's d and 0.7 for a metal's p."}, "notes": ["Our DFT code projects the states on free atoms' orbitals, made orthogonal by Löwdin's method, and our own script averages over energy, so counts and shares are approximate.", "A shell's centre is the mean energy of the middle 80% of its filled states, over all its element's atoms, and its marks are the means around their 10% and 90% points. Its count includes its share of the bonds, so a formally empty shell has one too.", "Energies are from the valence-band top, and states are counted down to −17 eV. A shell may have gaps between its marks, so its centre is a mean and needn't be a level. Weight in a distant band can pull a mark far out, and the centre too.", "The shares of the highest filled and the lowest empty state are means over any states that are degenerate with them. Those within 0.3 eV can differ, since a flatter band nearby can outweigh that state.", "These states are calculated without spin–orbit coupling, which would split Hg 5d.", "The remaining notes are on the crystal's structure and ground state.", "In a crystal of molecules, the gap in r²SCAN+rVV10 was typically 35 to 45% narrower than by G₀W₀ in our tests."], "caution": "Some of these results are doubtful; see the notes after them.", "structure": {"cell": {"a": 6.329, "b": 6.375, "c": 9.142, "alpha": 97.66, "beta": 94.66, "gamma": 118.51}, "sites": [["Hg", "2i", 0.1409, 0.0487, 0.123], ["Al", "2i", 0.222, 0.566, 0.7509], ["Cl", "2i", 0.11, 0.4428, 0.3248], ["Cl", "2i", 0.1967, 0.2228, 0.6746], ["Cl", "2i", 0.3246, 0.6654, 0.9894], ["Cl", "2i", 0.4781, 0.1489, 0.3358]], "relaxed_in": "r²SCAN+rVV10", "starting_structure": "a guess, made by putting other elements into another crystal's structure, and relaxing or resizing it with learned potentials"}, "values": {"filled_shells": {"Hg 5d": {"electrons_per_atom": 10.0, "centre_eV": -5.04, "lower_mark_eV": -6.2, "upper_mark_eV": -3.9}, "Al 3p": {"electrons_per_atom": 1.5, "centre_eV": null, "lower_mark_eV": null, "upper_mark_eV": -2.3}, "Cl 3p": {"electrons_per_atom": 5.5, "centre_eV": -2.01, "lower_mark_eV": -4.2, "upper_mark_eV": -0.8}}, "shares_within_0.3_eV_of_the_valence_band_top_percent": {"Cl 3p": 56, "Hg 5d": 2, "the rest": 42}, "shares_within_0.3_eV_of_the_conduction_band_bottom_percent": {"Cl 3p": 21, "Hg 5d": 3, "Al 3p": 2, "the rest": 74}, "shares_of_the_highest_filled_state_percent": {"Cl 3p": 57, "Hg 5d": 2, "the rest": 40}, "shares_of_the_lowest_empty_state_percent": {"Cl 3p": 17, "Al 3p": 4, "Hg 5d": 3, "the rest": 77}}, "ground_state": {"method": "r²SCAN+rVV10", "program": "our DFT code", "energy_above_hull_meV_per_atom": 2, "magnetic_order": "none"}, "notes_on_the_results": {"notes": ["Part of Al 3p lies far down, among the s bands, which pull its lower mark down to −14.5 eV, and can pull its centre too, which comes out at −7.80 eV, so neither is given as a value.", "The rest of the states lies in shells that aren't named, such as most elements' outer s, or in no orbital, as between the atoms. At the valence-band top and conduction-band bottom it is so large that the named shells are a poor description. Most metals' empty p shells aren't projected on, so their neighbours' counts and shares take in part of that weight."]}, "run_times": {"this_property": ["Our DFT code, r²SCAN+rVV10 single point with density of states (12 atoms, 75 k-points, 700-point k-mesh for the density of states): 70 s on 16 vCPUs (Intel Xeon)."]}}